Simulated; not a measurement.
{"film": "amorphous In–Ga–Zn oxide (In:Ga:Zn = 1:3:2)", "defect": "an added O₂ molecule", "series": "O₂ molecules in amorphous In–Ga–Zn oxide (In:Ga:Zn = 1:3:2), from site to site", "method": "Plane-wave PAW DFT in our DFT code, at the one k-point (¼, ¼, ¼) and at the film's own fixed lattice. r²SCAN found the structures, with the middle of a smooth cutoff at 330 eV in the searches and then at 540 eV. HSE06, DD-PBE0 and HISS are single points at those structures, at 510 eV. DD-PBE0 has 1/ε∞ = 0.294 of exact exchange, by the film's calculated ε∞, and HISS is a double range-separated hybrid. An even number of electrons was relaxed without spin, and then tested for a lower magnetic state in r²SCAN, but not in the hybrids. \"HSE06, relaxed\" is no single point, but has each structure converged again in HSE06. At each charge DFT relaxed starting structures about the site. Where a first round of those gave a form of the wanted sort, with an even number of electrons, a learned potential proposed more. The lowest form of that sort was taken, which needn't be the lowest in the cell. Where hops were searched, it then settled, step by step, into any lower minimum that it reaches with its charge kept, either over less than 0.2 eV or, if that minimum is no hop away, by a way no higher than its lowest hop. The film wasn't annealed about it. The two added O stay bonded: as a molecule at 0, a superoxide at −1 and a peroxide at −2. Unlike other even forms, the molecule was relaxed with spin, as a triplet, and has to keep at least 1.4 of its spin of 2 on its own atoms. Two separate added O may lie lower, and so may the charge −4, as two oxide ions. The first starts lay within about 3.5 Å of the chosen O, and were followed wherever they relaxed to. No dispersion correction was added, which would lower a molecule's energy in the film. Its turning and rattling are treated as harmonic vibrations, which is crude in a wide void. A hop moves the defect by over 1.5 Å, or changes which anions are bonded to each other. It keeps its charge all the way, and in r²SCAN has a barrier back of at least 0.15 eV. Ways on which the charge leaves for a band weren't aimed at, and don't count. A hop may only cross the void that it's in, and leaving that can take several times as much, so the lowest doesn't show how mobile it is. It starts beside its cell's widest void, so the barriers to leaving that are probably higher than those between narrower places. Only the triplet's moves to other voids were aimed at, and at most sites only to those in which the molecule has at least 1.6 of its spin. That shuts out narrow voids, and any where it shares its spin with the film's O. A way counts if it keeps 1.4 at every minimum, though it may have less at a saddle. Splitting, or bonding to the film's O as a singlet, may be easier. A hop's barrier is r²SCAN's highest saddle over the start, with no zero-point energy or correction for images. Where it has several, those within 0.1 eV of that one were tested too, and some lower ones, as where its prefactor is large. Its rate adds the waiting time over any of them that lengthens the wait by a quarter or more in some method. An untested one may still be the slowest. A rate is along that one way, and counts no time in any minimum but the start. A hop's end may fall further. A single hop may be undone, so these aren't the activation energies of diffusion. Climbing-image nudged elastic bands (NEBs) ran towards the likeliest neighbouring minima. A saddle was sought at each hump, and any that converged was relaxed down both sides, until saddles, or NEBs with no hump, joined the two ends, or a few rounds had run. The lowest hops found are given, with each sort of end in turn. Rates are from harmonic transition-state theory with quantum modes and no thermal expansion, times Skodje and Truhlar's tunnelling factor for a parabolic barrier. A prefactor is one saddle's rate divided by exp(−barrier/kT), so it includes the zero-point energy, which the barrier leaves out. Every method's rate has r²SCAN's prefactor, in which any other mode within 15 cm⁻¹ of zero counts as 15. The modes are the whole cell's, at the lower cutoff. Structures and charges are r²SCAN's. A way that was still unjoined after a few rounds of NEBs was dropped, unless those put it under every joined hop, in which case more were run. In, Ga and Zn count as bonded to O, F or N within 2.65, 2.35 and 2.5 Å, and to Cl within 0.35 more. Two anions are bonded within 2.1 Å, or 2.3 with Cl. A metal's count of O leaves out an added O₂. Its bond to O is broken or made if it passes that length by 0.15 Å on both sides.", "film's_making": "The film is modelled by 8 cubic, periodic and stoichiometric cells of 168 atoms, with no surface and no hydrogen of their own. A learned potential cooled each from a melt, at 10 K/ps from 1,900 to 700 K, at no pressure. r²SCAN relaxed the cells to zero pressure, though a cube keeps a shear stress of about 1 GPa, and aged them: it put a vacancy (neutral, and +2) or a proton at each O, or a hydride beside each metal atom, relaxed, undid that and relaxed again, and kept any form that was over 0.04 eV lower with no O–O or metal–metal bond. A wider search can still find lower ones. A sputtered or ALD film isn't made so, and its structure may differ.", "known_errors": "At 14 sites of seven such defects in two compositions, r²SCAN's search was repeated with about twice the starts and paths. Two, of F and Cl in an O's place, found lower starts and hadn't ended. Of the others' 14 lowest barriers, eight stayed within 0.05 eV, and six fell, by 3 to 23%, so a lower hop is often missed. Converged again in cells four times as large, in r²SCAN at the lower cutoff, 13 barriers moved by 0.06 eV (root mean square; 4% of their mean), and one of them by about 20%. Another, which moves 26 atoms, didn't converge there. At the same structures, 94 r²SCAN barriers, none of them O₂'s, differed in VASP by 0.05 eV (root mean square; 4% of their mean), and the oxide ion's by 9%. Against the RPA at the same structures, 131 barriers of F, Cl, N₂ and the oxide ion differed by 8% in r²SCAN, 4% in HSE06, 5% in DD-PBE0 and 14% in HISS (root mean squares, over their mean of 1.3 eV). These defects' prefactors weren't tested, and nor was the harmonic approximation.", "lab_check": "We know of no measured barrier or rate that is surely this defect's, so these values are unchecked.", "cell": {"atoms": "In12 Ga36 Zn24 O96", "side_Å": 12.78, "film's_density_g/cm³": 5.48}, "site": "cell 3, site 118, an O that was chosen beside its cell's widest void", "charges": [{"charge": "0", "start": {"it_is": "a triplet O₂ molecule", "bonds": ["O–O at 1.220 Å"], "its_anions": [{"atom": "O", "its_metals_(and_how_many_O_each_has)": "none", "Bader_charge_e": -0.05, "spin": 0.92}, {"atom": "O", "its_metals_(and_how_many_O_each_has)": "none", "Bader_charge_e": -0.15, "spin": 0.81}]}, "other_charges'_lowest_forms,_with_electrons_at_the_conduction_edge": {"−1": {"away_Å": 0.3, "over_this_start,_with_that_move_but_no_barrier_eV": {"r²SCAN": -0.9, "HSE06": -1.25, "DD-PBE0": -1.75, "HISS": -1.76, "HSE06, relaxed": -1.25}}, "−2": {"away_Å": 0.5, "over_this_start,_with_that_move_but_no_barrier_eV": {"r²SCAN": -1.24, "HSE06": -1.62, "DD-PBE0": -2.51, "HISS": -2.27, "HSE06, relaxed": -1.66}}}, "search": "12 relaxations at neighbouring places, 10 NEBs and 8 saddles, some of which may be the same", "hops": [{"hop": "O₂ moves to another place", "its_move_Å": 4.35, "saddles_on_the_way": 2, "film's_change": {"furthest_move": "O by 4.76 Å", "move_over_0.5_Å": "4 O and 1 Zn", "bonds_made": "1 Ga–O and 1 Zn–O"}, "saddle": {"its_unstable_mode_moves_most": "O", "bonds": ["O–O at 1.215 Å"], "its_anions": [{"atom": "O", "its_metals_(and_how_many_O_each_has)": "none", "Bader_charge_e": -0.11, "spin": 0.84}, {"atom": "O", "its_metals_(and_how_many_O_each_has)": "none", "Bader_charge_e": -0.06, "spin": 0.92}], "atoms_within_3.5_Å_of_the_moving_O_xyz": "O 0.00 0.00 0.00; O 1.17 0.22 0.22; O 0.80 0.69 -2.19; O 0.01 1.34 2.19; O 1.03 -2.18 -0.91; O -0.04 -1.66 1.99; Ga -1.51 1.79 1.24; Zn -1.11 1.01 -2.27; O -2.03 1.73 -0.68; Ga 0.92 -0.17 2.62; Ga 1.53 -0.99 -2.26; Zn 1.60 -2.53 0.93; O -2.97 -0.59 1.02; Ga -1.87 -1.51 2.14; Ga 1.51 2.36 -1.71", "imaginary_wavenumber_cm⁻¹": 72}, "end": {"it_is": "a triplet O₂ molecule", "bonds": ["O–O at 1.228 Å"], "its_anions": [{"atom": "O", "its_metals_(and_how_many_O_each_has)": "none", "Bader_charge_e": -0.07, "spin": 0.86}, {"atom": "O", "its_metals_(and_how_many_O_each_has)": "Zn at 2.20 Å (4 O), Zn at 2.23 Å (4 O)", "Bader_charge_e": -0.18, "spin": 0.77}]}, "end_over_the_start_eV": {"r²SCAN": 0.97, "HSE06": 0.98, "DD-PBE0": 0.95, "HISS": 0.93, "HSE06, relaxed": 0.97}, "barrier_eV": {"r²SCAN": 1.59, "HSE06": 1.54, "DD-PBE0": 1.54, "HISS": 1.6, "HSE06, relaxed": 1.54}, "barrier's_range_across_methods": {"eV": 0.07, "percent_of_their_mean": 4}, "zero-point_change_eV": 0.01, "rates": {"100 °C": {"prefactor_THz": 14.0, "log10_of_the_rate_per_second": {"r²SCAN": -8.3, "HSE06": -7.6, "DD-PBE0": -7.7, "HISS": -8.5, "HSE06, relaxed": -7.7}, "range_in_decades": 0.9}, "250 °C": {"prefactor_THz": 15.0, "log10_of_the_rate_per_second": {"r²SCAN": -2.1, "HSE06": -1.6, "DD-PBE0": -1.7, "HISS": -2.3, "HSE06, relaxed": -1.7}, "range_in_decades": 0.6}, "400 °C": {"prefactor_THz": 15.0, "log10_of_the_rate_per_second": {"r²SCAN": 1.3, "HSE06": 1.7, "DD-PBE0": 1.7, "HISS": 1.2, "HSE06, relaxed": 1.6}, "range_in_decades": 0.5}}}], "barriers_of_the_other_hops_that_were_found,_in_r²SCAN_at_the_lower_cutoff_eV": [1.67], "notes": ["r²SCAN's search found a way at about 1.37 eV on which its charge or spin doesn't stay in place, and which isn't counted.", "In r²SCAN, HSE06, DD-PBE0, HISS and relaxed HSE06, another charge's lowest form lies under the top of every hop that was found, so it may sooner change its charge in a film that has free electrons. Doing so in place may take more."]}], "note_on_the_runs": "A run of rough relaxations has up to four, with the time of all and the steps of the longest.", "run_times": ["rough r²SCAN relaxations of a search, in our DFT code, 3 runs (170 atoms): 2,303 to 3,267 s each on 8 vCPUs (Intel Xeon).", "rough r²SCAN bands, with their saddles and descents, in our DFT code, 10 runs (170 atoms): 787 to 7,989 s each on 8 vCPUs (AMD EPYC, AMD EPYC 9755, Intel Xeon).", "r²SCAN saddle search and single point, in our DFT code (170 atoms): 993 s on 16 vCPUs (Intel Xeon).", "single points in HSE06, DD-PBE0, HISS, with the search for lower states, in our DFT code, 2 runs (170 atoms): 251 to 472 s each on one H100.", "HSE06 saddle search and single point, in our DFT code (170 atoms): 97 s on one H100.", "r²SCAN relaxation and single point, in our DFT code (170 atoms): 1,406 s on 16 vCPUs (Intel Xeon).", "HSE06 relaxation and single point, in our DFT code (170 atoms): 91 s on one H100.", "the whole cell's rough r²SCAN force constants, by finite differences, in our DFT code, 2 runs (170 atoms): 301 to 308 s each on one H100."]}